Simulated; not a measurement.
{"subject": "a clean grain boundary", "material": "WC (WC type)", "boundary": "(11-24) twin boundary", "method": "Plane-wave PAW DFT in our DFT code, at 0 K, without vibrations or spin–orbit coupling. The cell is a periodic bicrystal of 80 atoms, with two equivalent boundaries about 13 Å apart. r²SCAN relaxed its atoms (to 0.01 eV/Å, from a shaken start in place of the program's test for saddles) and its third vector, with the other two held at r²SCAN's bulk lattice. The boundary's energy is the bicrystal's excess over the perfect crystal, on the same k-points in the plane. The work of separation is the energy to part one boundary into two faces in the same repeat, so it has no plastic work and no larger reconstruction. The faces are as the cut leaves them, and may keep part of the boundary. r²SCAN relaxed the faces on a coarser mesh, and their energy is on the bicrystal's. The values in PBEsol and RPBE are single points on r²SCAN's structures, scaled evenly to each method's own bulk volume. The bicrystal's mesh has 112 k-points, a Gaussian smearing of 0.15 eV is extrapolated to none, and the smooth cutoff's middle is 450 eV in r²SCAN, 450 eV in PBEsol and 450 eV in RPBE. The search for lower electronic states was on for these energies.", "search": "Potentials only proposed the structures. 1,514 trials, many with annealing, varied the grains' slide and the boundary's number of atoms, in repeats of up to 2 coincidence cells, at the crystal's own composition. Most ran on the learned potential NEP89, and the learned potential PET-MAD ranked the best. The first two searches, which were independent, ended on the same energy. r²SCAN relaxed 4 candidates, and this is the lowest that ended soundly, or the simplest within 0.003 J/m² plus 0.7% of it. The cut is the weakest that the potential found among 76 flat and wavy ones.", "lab_check": "Our energies of conducting compounds' boundaries have no lab check, as we found no usable measurement.", "our_tests": "These are of samples from all our crystals. Of 62 boundaries searched again, about three times as long and from other seeds, 4 fell by 3 to 5% in energy and no other by over 1%. In 30, grains 1.7 times as thick changed the energy by 1.3% on average (at most 6.5%), and the excess volume by 0.03 Å (10% of its mean). Relaxing 13 again, with no symmetry and the program's own tolerances and test for saddles, left 12 within 0.5%, while one grain of the other transformed. On six, VASP's r²SCAN was within 3% of our DFT code's in the work of separation, and in the energy within 4%, or 0.003 J/m² for a twin of 0.02.", "doubts": ["Its work of separation is an upper bound, as a larger repeat or a further search may find a weaker cut.", "Some of these results are doubtful; see the notes after them."], "geometry": {"relation": "The upper grain is the lower one turned by 180° about the boundary's normal.", "disorientation_deg": 78, "lower_grain's_directions": {"x": "[1-100]", "y": "[22-4-3]"}, "r²SCAN_lattice_constants_A": [2.913, 2.913, 2.836], "in_series": ["twins by 180° on planes through [1-100], at 52° (twice the plane's angle to (0001))", "twins by 180° about the boundary's normal"]}, "boundary_energy_J_m2": {"r²SCAN": 3.775, "PBEsol": 3.636, "RPBE": 3.445}, "work_of_separation_J_m2": {"r²SCAN": 5.13, "PBEsol": 5.85, "RPBE": 4.39}, "agreement": "The methods agree on the sign of the boundary's energy, and span 9% of r²SCAN's value. The methods agree on the sign of the work of separation, and span 28% of r²SCAN's value.", "r²SCAN_plain_faces": {"about": "r²SCAN relaxed the perfect crystal's slab, 14 Å thick or more and in its smallest repeat, at the flat cut on this plane that the potential found weakest. Where the grains' planes differ, it's the mean of their two slabs. They weren't rebuilt, and here lie well above the faces that the boundary's own cut leaves. The work to those faces is the work of that cleaving less the boundary's energy.", "work_of_cleaving_the_perfect_crystal_J_m2": 9.94, "work_of_separation_to_those_faces_J_m2": 6.16}, "r²SCAN_form": {"about": "A bond joins unlike atoms within 2.75 Å, so any between like atoms go uncounted. An atom is disturbed if its nearest shells, of twelve or more atoms, lie, as a root mean square, over a tenth of the shortest bond from their places in either grain. A hole's radius is the distance from its middle to the nearest nucleus. Counts are for one boundary.", "excess_volume_A3_per_A2": 0.11, "repeat_in_coincidence_cells": 1, "repeat's_area_A2": 32.7, "the_boundary's_plane_is": "no mirror or glide plane", "disturbed_atoms_per_nm2": 55.1, "net_bonds_missing_per_nm2": 6.1, "bonds_cut_in_separation_per_nm2": 30.6, "shortest_distances_A": {"bicrystal": {"C–C": 1.46, "C–W": 2.11, "W–W": 2.64}, "bulk": {"C–C": 2.84, "C–W": 2.2, "W–W": 2.84}}, "roomiest_hole's_radius_A": {"bicrystal": 1.84, "bulk": 1.82}}, "r²SCAN_sites": {"about": "The 9 most disturbed of the boundary's unlike sites, and then the bulk's.", "columns": ["element", "height_over_the_boundary_A", "in_each_repeat", "bonds", "shortest_bond_A", "mean_bond_A", "voronoi_volume_A3", "bader_charge_e"], "rows": [["C", 0.34, 2, 6, 2.14, 2.32, 9.5, -1.04], ["W", 0.39, 2, 6, 2.15, 2.27, 11.3, 1.16], ["C", 0.99, 2, 6, 2.11, 2.26, 10.9, -1.49], ["W", 0.97, 2, 6, 2.13, 2.26, 11.2, 1.26], ["C", 1.7, 2, 5, 2.13, 2.17, 8.8, -1.1], ["W", 2.31, 2, 6, 2.16, 2.25, 11.2, 1.3], ["W", 1.61, 2, 5, 2.11, 2.19, 11.6, 1.38], ["C", 2.91, 2, 6, 2.17, 2.21, 10.5, -1.49], ["C", 2.26, 2, 6, 2.15, 2.21, 10.6, -1.5], ["W", "bulk", null, 6, 2.2, 2.2, 10.4, 1.49], ["C", "bulk", null, 6, 2.2, 2.2, 10.4, -1.49]]}, "r²SCAN_other_forms": [{"repeat_in_coincidence_cells": 1, "boundary_energy_J_m2": 3.802, "excess_volume_A3_per_A2": 0.28}, {"repeat_in_coincidence_cells": 1, "boundary_energy_J_m2": 4.132, "excess_volume_A3_per_A2": 0.34}], "r²SCAN_structure": {"about": "The relaxed bicrystal, in Cartesian Å. One boundary lies at z = 12.86, and the other at about 0.", "cell": [[5.045, 0.0, 0.0], [0.0, 6.479, 0.0], [0.0, 0.0, 25.711]], "atoms": ["C 1.82 4.22 0.34", "W 5.04 5.53 0.39", "W 2.43 0.03 0.97", "C 4.20 3.37 0.99", "W 0.03 1.55 1.61", "C 1.57 4.70 1.70", "C 4.14 6.09 2.26", "W 2.51 2.81 2.31", "C 1.64 0.90 2.91", "W 4.97 4.12 2.92", "C 4.15 2.20 3.56", "W 2.47 5.44 3.57", "W 5.00 0.28 4.19", "C 1.62 3.52 4.21", "W 2.47 1.58 4.83", "C 4.15 4.83 4.83", "C 1.63 6.13 5.47", "W 4.99 2.90 5.48", "C 4.16 0.97 6.10", "W 2.47 4.20 6.11", "W 4.99 5.51 6.74", "C 1.64 2.27 6.75", "W 2.47 0.34 7.38", "C 4.16 3.58 7.39", "C 1.63 4.88 8.02", "W 4.99 1.65 8.03", "C 4.15 6.20 8.65", "W 2.48 2.96 8.67", "W 5.00 4.28 9.29", "C 1.63 1.04 9.29", "W 2.44 5.59 9.93", "C 4.17 2.34 9.95", "W 5.04 0.43 10.55", "C 1.62 3.63 10.59", "C 4.10 5.02 11.15", "W 2.56 1.69 11.25", "C 1.68 6.35 11.87", "W 4.96 3.21 11.88", "W 2.52 4.18 12.46", "C 4.34 5.50 12.51", "C 3.23 2.26 13.20", "W 0.00 0.95 13.25", "W 2.61 6.45 13.83", "C 0.84 3.11 13.85", "W 5.01 4.93 14.47", "C 3.47 1.78 14.56", "C 0.90 0.39 15.12", "W 2.53 3.67 15.16", "C 3.40 5.57 15.76", "W 0.08 2.35 15.78", "C 0.89 4.28 16.42", "W 2.57 1.04 16.42", "W 0.05 6.20 17.04", "C 3.42 2.96 17.06", "W 2.57 4.89 17.69", "C 0.89 1.64 17.69", "C 3.41 0.34 18.32", "W 0.05 3.58 18.33", "C 0.89 5.51 18.96", "W 2.58 2.27 18.97", "W 0.05 0.97 19.60", "C 3.41 4.20 19.61", "W 2.57 6.14 20.24", "C 0.89 2.89 20.24", "C 3.42 1.60 20.88", "W 0.05 4.82 20.88", "C 0.90 0.28 21.50", "W 2.57 3.52 21.53", "C 3.41 5.44 22.15", "W 0.05 2.20 22.15", "W 2.60 0.88 22.79", "C 0.88 4.14 22.80", "W 0.01 6.05 23.41", "C 3.43 2.85 23.45", "C 0.95 1.46 24.01", "W 2.49 4.79 24.10", "C 3.36 0.13 24.72", "W 0.09 3.27 24.74", "W 2.52 2.29 25.32", "C 0.71 0.98 25.37"]}, "notes_on_the_results": {"doubts": ["Few or none of the search's random starts led straight to this form, so a lower one may well exist."]}, "run_times": ["search for the boundary's low forms, on the learned potential NEP89 (in LAMMPS) and the learned potential PET-MAD, 2 runs: 813 to 885 s each on 16 vCPUs (AMD EPYC).", "r²SCAN relaxation of the bulk, in our DFT code (2 atoms): 23 s on 16 vCPUs (AMD EPYC).", "r²SCAN relaxation of one form of the boundary, with single points of it and of the perfect crystal, in our DFT code, 3 runs (76 to 80 atoms): 232 to 404 s each on 16 vCPUs (AMD EPYC, Intel Xeon).", "r²SCAN relaxation of one form of the boundary, with single points of it and of the perfect crystal, in our DFT code (152 atoms): 662 s on 32 vCPUs (AMD EPYC 9755).", "r²SCAN single points of the bicrystal and the perfect crystal, in our DFT code (80 atoms): 608 s on 16 vCPUs (Intel Xeon).", "search for the weakest cut, on the learned potential PET-MAD (80 atoms): 138 s on 16 vCPUs (AMD EPYC).", "r²SCAN relaxation and single point of the cleaved cell, in our DFT code (80 atoms): 910 s on 16 vCPUs (AMD EPYC).", "PBEsol relaxation of the bulk, in our DFT code (2 atoms): 26 s on 16 vCPUs (AMD EPYC).", "PBEsol single points of the bicrystal and the perfect crystal, in our DFT code (80 atoms): 32 s on one H100.", "PBEsol single point of the cleaved cell, in our DFT code (80 atoms): 24 s on one H100.", "RPBE relaxation of the bulk, in our DFT code (2 atoms): 22 s on 16 vCPUs (AMD EPYC).", "RPBE single points of the bicrystal and the perfect crystal, in our DFT code (80 atoms): 25 s on one H100.", "RPBE single point of the cleaved cell, in our DFT code (80 atoms): 27 s on one H100.", "r²SCAN single points of the bicrystal and the perfect crystal, in our DFT code, 2 runs (76 to 80 atoms): 32 to 38 s each on one H100.", "search for the perfect crystal's weakest flat cut, on the learned potential PET-MAD (44 atoms): 22 s on 8 vCPUs (AMD EPYC).", "r²SCAN relaxation and single point of the cleaved cell, in our DFT code (44 atoms): 52 s on one H100."]}